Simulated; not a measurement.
{"formula": "Sr3MgSiN4", "space_group": "Pnna", "property": "dielectric response", "method": {"name": "r²SCAN perturbation theory, at 0 K", "program": "dft", "known_error": "In our tests against measurements, in r²SCAN, electronic permittivities of main-group and closed-shell compounds were typically 4% too high (65 crystals), and static ones under 20 were 4% off (85, mostly measured at room temperature)."}, "notes": ["The indices and the reflectance, at normal incidence, hold well below the gap and above the vibrations, and the polarisability is by Clausius and Mossotti's relation. A single permittivity is a mean over directions, and the single index and the reflectance follow from the mean electronic permittivity. The principal indices are listed lowest first, and the birefringence is their spread.", "Tensors have x along a and y in the plane of a and b, and a Born tensor is that of the atom at its site's listed position, with a row for each direction of the field. An element's sites are numbered in the structure's order.", "The listed frequencies are harmonic, at Γ and transverse, with each degenerate set given once. Stability away from Γ wasn't calculated.", "The remaining notes are on the crystal's structure and ground state.", "The gap in r²SCAN is typically 20 to 30% too narrow, by our tests."], "caution": "Some of these results are doubtful; see the notes after them.", "structure": {"cell": {"a": 5.839, "b": 10.188, "c": 9.593}, "sites": [["Sr", "4c", 0.25, 0, 0.0898], ["Sr", "8e", 0.1113, 0.1526, 0.4082], ["Mg", "4d", 0.6587, 0.25, 0.25], ["Si", "4c", 0.25, 0, 0.7664], ["N", "8e", 0.0289, 0.0793, 0.6649], ["N", "8e", 0.1221, 0.6284, 0.6353]], "relaxed_in": "r²SCAN", "starting_structure": "a guess, made by putting other elements into another crystal's structure, and relaxing or resizing it with learned potentials"}, "values": {"static_permittivity": 15.4, "electronic_permittivity": 5.1, "ionic_permittivity": 10.3, "refractive_index": 2.26, "principal_refractive_indices": [2.246, 2.249, 2.28], "birefringence": 0.034, "reflectance_below_the_gap": 0.149, "electronic_polarisability_Å3_per_formula_unit": 19.7, "static_permittivity_tensor": [[15.6, 0, 0], [0, 15.3, 0], [0, 0, 15.4]], "electronic_permittivity_tensor": [[5.06, 0, 0], [0, 5.2, 0], [0, 0, 5.04]], "born_charges_e": [{"site": "Sr1", "mean": 2.41, "tensor": [[2.74, 0.01, 0], [-0.1, 1.88, 0], [0, 0, 2.61]]}, {"site": "Sr2", "mean": 2.42, "tensor": [[2.32, -0.06, 0.21], [-0.14, 2.54, 0.1], [0.16, 0.1, 2.41]]}, {"site": "Mg", "mean": 1.45, "tensor": [[1.13, 0, 0], [0, 2.07, 0.05], [0, 0.08, 1.13]]}, {"site": "Si", "mean": 2.62, "tensor": [[2.67, 0.06, 0], [-0.03, 3.06, 0], [0, 0, 2.13]]}, {"site": "N1", "mean": -2.83, "tensor": [[-3.0, 0.12, -0.56], [0.31, -2.81, 0.27], [-0.57, 0.3, -2.67]]}, {"site": "N2", "mean": -2.83, "tensor": [[-2.59, 0.42, -0.35], [0.38, -3.24, 0.31], [-0.33, 0.31, -2.67]]}], "infrared_active_frequencies_cm-1": [70, 79, 81, 109, 114, 114, 126, 139, 145, 158, 159, 169, 183, 184, 195, 224, 254, 271, 297, 309, 356, 362, 390, 417, 418, 435, 494, 504, 527, 536, 582, 585, 618, 645, 647, 657, 713, 722, 771], "permittivity_that_each_adds": [0.51, 0.13, 0.04, 0.1, 0.06, 0.09, 0.33, 0.14, 0.13, 0.79, 0.05, 0.03, 0.69, 1.7, 2.66, 0.01, 0.52, 0.1, 0.1, 0.08, 0.03, 0.01, 0.0, 0.02, 0.01, 0.0, 0.34, 0.07, 0.16, 0.13, 0.02, 0.29, 0.0, 0.34, 0.39, 0.05, 0.02, 0.16, 0.01], "other_optical_frequencies_cm-1": [45, 73, 85, 96, 98, 103, 104, 104, 111, 118, 132, 133, 148, 150, 158, 159, 163, 166, 167, 175, 175, 177, 188, 208, 211, 216, 218, 229, 232, 275, 276, 286, 288, 307, 309, 341, 347, 354, 379, 412, 412, 418, 418, 424, 437, 495, 515, 524, 525, 526, 536, 566, 580, 584, 614, 623, 641, 642, 645, 663, 699, 704, 705, 709, 722, 740], "highest_polar_longitudinal_frequency_cm-1": 790}, "ground_state": {"method": "r²SCAN", "program": "dft", "energy_above_hull_meV_per_atom": 0, "magnetic_order": "none"}, "notes_on_the_results": {"notes": ["The k-mesh may be coarse for the vibrations. It wasn't refined further, since a small error in their forces would change the static permittivity by under 4%.", "Of the 10.3 that the ions add to the mean permittivity, 2.66 comes from the vibration at 195 cm⁻¹ (kinetic energy 46% N, 31% Sr, 13% Si and 10% Mg) and 1.70 from that at 184 cm⁻¹ (67% N and 20% Sr). The lowest vibration that adds 0.1 or more is at 70 cm⁻¹ (76% Sr and 15% N), and adds 0.51. The polar vibrations' mean frequency, weighted by what each adds and taken over inverse squares, is 165 cm⁻¹.", "The lowest optical vibration's kinetic energy is 80% Sr and 11% N, and the highest one's 55% N and 44% Si.", "The structure's symmetry forbids piezoelectricity."]}, "run_times": {"this_property": ["r²SCAN DFPT Γ-point phonons, permittivity and Born charges with their ground state (36 atoms, 45 k-points, further k-points of its own for the field's response): 5.9 min on 16 vCPUs (Intel Xeon)."]}}